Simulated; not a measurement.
{"formula": "Ca2OTe", "space_group": "P4/nmm", "property": "orbital make-up of the electronic states", "method": {"name": "r²SCAN, with Löwdin's projections of the states", "program": "our DFT code", "known_error": "In our tests on 61 crystals, our DFT code and VASP agreed within 0.05 eV on a centre and 1 point on a share nine times in ten, but another choice of orbitals often changes a share by 10 to 60% of itself, and typically moves a centre by 0.1 eV, or by 0.3 for an early metal's d and 0.7 for a metal's p."}, "notes": ["Our DFT code projects the states on free atoms' orbitals, made orthogonal by Löwdin's method, and our own script averages over energy, so counts and shares are approximate.", "A shell's centre is the mean energy of the middle 80% of its filled states, over all its element's atoms, and its marks are the means around their 10% and 90% points. Its count includes its share of the bonds, so a formally empty shell has one too.", "What a shell has below the lowest energy that is counted, as in the 2s bands of N, O and F, is left out, so its count can be short.", "Energies are from the valence-band top, and states are counted down to −12 eV, or −17 for Te 5s. A shell may have gaps between its marks, so its centre is a mean and needn't be a level. Weight in a distant band can pull a mark far out, and the centre too.", "The shares of the highest filled and the lowest empty state are means over any states that are degenerate with them. Those within 0.3 eV can differ, since a flatter band nearby can outweigh that state.", "The rest of the states lies in shells that aren't named, such as most elements' outer s, or in no orbital, as between the atoms. Most metals' empty p shells aren't projected on, so their neighbours' counts and shares take in part of that weight.", "The empty d shell of Ca is projected on for the shares, and not for the counts.", "The d shell of Ca is wide enough to take in part of the neighbours' states, so its weight in the filled states can be too high.", "These states are calculated without spin–orbit coupling, which would split Te 5p.", "The remaining notes are on the crystal's structure and ground state.", "The gap in r²SCAN is typically 20 to 30% too narrow, by our tests.", "With spin–orbit coupling a gap in r²SCAN is usually too narrow, so it needn't be nearer the real one than the gap without."], "values": {"filled_shells": {"O 2p": {"electrons_per_atom": 5.4, "centre_eV": -2.37, "lower_mark_eV": -3.1, "upper_mark_eV": -1.4}, "Te 5s": {"electrons_per_atom": 1.8, "centre_eV": -9.84, "lower_mark_eV": -10.1, "upper_mark_eV": -9.7}, "Te 5p": {"electrons_per_atom": 5.4, "centre_eV": -1.36, "lower_mark_eV": -2.8, "upper_mark_eV": -0.5}}, "shares_within_0.3_eV_of_the_valence_band_top_percent": {"Te 5p": 76, "O 2p": 18, "Ca 3d": 5, "the rest": 1}, "shares_within_0.3_eV_of_the_conduction_band_bottom_percent": {"Ca 3d": 87, "Te 5p": 2, "the rest": 11}, "shares_of_the_highest_filled_state_percent": {"Te 5p": 74, "O 2p": 24, "Ca 3d": 1, "the rest": 2}, "shares_of_the_lowest_empty_state_percent": {"Ca 3d": 89, "the rest": 11}}, "structure": {"origin_choice": 2, "cell": {"a": 4.505, "c": 9.035}, "sites": [["Ca", "2a", 0.75, 0.25, 0], ["Ca", "2c", 0.25, 0.25, 0.3246], ["O", "2c", 0.25, 0.25, 0.0776], ["Te", "2c", 0.25, 0.25, 0.6859]], "relaxed_in": "r²SCAN", "starting_structure": "a guess, made by putting other elements into another crystal's structure, and relaxing or resizing it with learned potentials"}, "ground_state": {"method": "r²SCAN", "program": "our DFT code", "energy_above_hull_meV_per_atom": 26, "magnetic_order": "none"}, "run_times": {"this_property": ["Our DFT code, r²SCAN single point with density of states, 2 runs (8 atoms, 108 k-points, 864-point k-mesh for the density of states): 10 to 11 s each on 16 vCPUs (AMD EPYC).", "Of these, the runs added for the analysis of the shells (methods run: r²SCAN) used 2.7 vCPU-minutes.", "Of these, the runs added for the analysis of the band edges (methods run: r²SCAN) used 2.9 vCPU-minutes.", "A calculation may also rest on runs that weren't added for it."]}}